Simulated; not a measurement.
{"formula": "FrVS2", "space_group": "C2/c", "property": "effective masses", "method": {"name": "r²SCAN+rVV10 without spin–orbit coupling or phonons, as the bare bands' conductivity masses, averaged over each edge's carriers at 300 K", "program": "The DFT code and BoltzTraP2 26.3.1"}, "notes": ["A carrier's mass is the harmonic mean over directions.", "The distance to the next band is the least at one k-point, among the states within 0.1 eV of the edge.", "Values are capped at 50 mₑ. A heavier mass is only rough, and the interpolation's noise can make it far too light.", "Coordinates of k are in the reciprocal axes of the conventional cell.", "The remaining notes are on the crystal's structure and ground state.", "Nearly all the compounds of Fr from which the hull is built are copies of like elements' compounds, so a missing competing phase is likelier than usual."], "caution": "Some of these results are doubtful; see the notes after them.", "values": {"electron_mass_mₑ": 1.8, "electron_masses_by_direction_mₑ": {"along c": 0.59, "normal to the bc plane": "over 50", "along b": "over 50"}, "electron_density_of_states_mass_mₑ": 8.2, "effective_density_of_conduction_states_at_300_K_per_cm3": 5.9e+20, "conduction_bottom_at": "zone-boundary point k = (0.5, 0.5, 0)", "distance_to_the_next_conduction_band_eV": 0.81, "hole_mass_mₑ": 4.9, "hole_masses_by_direction_mₑ": {"along c": 2.0, "normal to the bc plane": 12, "along b": "over 50"}, "hole_density_of_states_mass_mₑ": 11, "effective_density_of_valence_states_at_300_K_per_cm3": 8.6e+20, "valence_top_at": "near k = (0.18, 1, −0.39)", "distance_to_the_next_valence_band_eV": 0.0}, "structure": {"cell": {"a": 7.487, "b": 12.547, "c": 5.563, "beta": 111.36}, "sites": [["Fr", "4e", 0, 0.1522, 0.25], ["V", "4e", 0, 0.5015, 0.25], ["S", "8f", 0.1797, 0.4026, 0.0914]], "relaxed_in": "r²SCAN+rVV10", "starting_structure": "a guess, made by putting other elements into another crystal's structure, with its cell estimated from like compounds, by learned potentials and a fit to DFT's volumes"}, "ground_state": {"method": "r²SCAN+rVV10", "program": "dft", "energy_above_hull_meV_per_atom": 61, "magnetic_order": "none"}, "notes_on_the_results": {"notes": ["Electrons, whose edge lies at the zone-boundary point k = (0.5, 0.5, 0): 0.59 mₑ along c, 88 normal to the bc plane and 390 along b, with a harmonic mean of 1.76. Their density-of-states mass, with all bands and valleys, is 8.19 mₑ. At the edge's own wavevector, the next band lies 1.03 eV higher. Among the states within 0.1 eV of the edge, that vertical distance falls to about 0.81 eV.", "Holes, whose edge lies at a point near k = (0.18, 1, −0.39): 1.96 mₑ along c, 11.7 normal to the bc plane and 62 along b, with a harmonic mean of 4.89. Their density-of-states mass, with all bands and valleys, is 10.5 mₑ. At the edge's own wavevector, the next band lies 0.20 eV lower. Among the states within 0.1 eV of the edge, that vertical distance falls to zero.", "The gap of these bands, 0.40 eV, is well under HSE06's with spin–orbit coupling, 1.60, so their edges may be other states than the real ones, or have other shapes.", "The remaining notes are on the crystal's structure and ground state.", "In r²SCAN+rVV10, a gap as narrow as this crystal's is often half the real one, or less."], "on_the_method": {"known_error": "We have no test on bands as narrow as its holes', whose masses depend strongly on the functional, and whose real carriers often hop as small polarons."}}, "run_times": {"this_property": ["r²SCAN+rVV10 single point with band energies, 5 runs (8 atoms, 96 k-points): from 7 s (bands at 69 k-points) to 27 s (bands at 296 k-points) on 16 vCPUs, summing to 1.9 min.", "r²SCAN+rVV10 single point with band energies, 2 runs (8 atoms, 96 k-points): 31 s (bands at 2 k-points) and 32 s (bands at 13 k-points) on 4 vCPUs (Intel Xeon).", "BoltzTraP2, band interpolation and Boltzmann transport (8 atoms, 3 bands, 604 irreducible k-points): 24 s on 4 vCPUs (Intel Xeon).", "Together these used 35 vCPU-minutes."]}}